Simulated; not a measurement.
{"material": "Pmmn RuB₂(100) on P6₃/mmc BN(0001)", "family": "metals on semiconductors and insulators", "design": {"substrate": "BN", "film": "RuB2", "fit": 1}, "method": "One abrupt interface between two stoichiometric slabs in vacuum, at 0 K, with the film strained to the substrate. Indices are on the axes of each space group's standard setting. Each crystal was relaxed beforehand in r²SCAN+rVV10 in VASP. The learned potential PET-MAD ranked its faces and endings, and with D3 chose the arrangement, and but for magnetic metals and some other magnets set the film's thinning and inner displacements and each slab's far face, which DFT holds as they are. r²SCAN+rVV10 in our DFT code (PAW, 480 eV, dipole correction) relaxed up to 6 Å on each side of the interface, and the same atoms of each slab alone, for up to three pairs of endings. The values are those of the pair with the highest work of separation less the cost of its two cuts, which is the potential's less what the bare slabs gain in DFT. Band edges are those of the unstrained bulk crystals in HSE06, plus any spin–orbit shift from r²SCAN in VASP, lined up by the atoms' potentials in each slab's middle, and followed to the interface along any field there.", "check_against_measurements": {"summary": "The barriers were compared with published measurements on 249 pairs, whatever face was measured and with a pair's two barriers related by its measured gap, and were 0.45 eV off for electrons and 0.53 for holes (root mean square), with the largest misses on wide gaps. Their differences between two substrates under one metal beat predicting none, though for electrons only narrowly without the gaps of over 5 eV, but those between two metals on one substrate didn't: they were 0.44 eV off against 0.38, though 70% of those measured at 0.2 eV or more had the right sign. The works were compared with those of 62 pairs, mostly from liquid drops on ceramics or glass and then raised by 28% (the median by which the solid metals' calculated surface energies exceed their liquids' measured surface tensions), and were 0.76 J/m² too high on average, most of all on nitrides, SiC and diamond, and their differences were worse than predicting none (1.04 against 0.54 J/m²). The dipole is unchecked. Where two metals' barriers were calculated to differ by 0.65 eV or more, the measured difference was typically a third of that, so a ranking of metals is the calculation's, and may not hold in real contacts. The 25 electron barriers that were calculated at 0.6 eV or less, with 1.5 eV or more for holes, were 0.5 eV too low on average. About a fifth of the library was added after this comparison: most of its magnets, ordered alloys and semimetals, every crystal of over 24 atoms, and those with Pr, Nd or a noble gas. Eleven electron barriers with those metals, seven of them Cr's, were then 0.77 eV off, or 0.43 without Cr on BN, which was 2.2 eV too low. Three more were stopped unfinished.", "properties": {"electron barrier": {"bar": "missed, with an error in a change of substrate of 0.63 eV, against a bar of 0.40 and 1.31 for predicting no change", "least_change_taken_as_resolved": "0.65 eV"}, "hole barrier": {"bar": "missed, with an error in a change of substrate of 0.80 eV, against a bar of 0.40 and 1.71 for predicting no change", "least_change_taken_as_resolved": "0.8 eV"}}, "failed": {"a barrier's change between two metals on one substrate": "an error of 0.44 eV, against a bar of 0.40 and 0.38 for predicting no change", "work of separation": "an error in a change of 1.04 J/m², against a bar of 0.45 and 0.54 for predicting no change"}}, "known_limit": "Against measurements of liquid metals on crystals with a gap, this method's works of separation did worse than predicting no change. They are those of ideal, clean faces, and can be many times the measured ones, above all on diamond, SiC and nitrides.", "warnings": ["Nothing tests how far the two crystals would react in time, or whether this interface could be grown. Other faces, endings or oxygen contents can give very different values."], "substrate": {"formula": "BN", "space_group": "P6_3/mmc", "lattice_lengths_A": [2.502, 2.502, 6.471], "face": "(0001)", "cells_in_the_ending": 1, "outer_planes_before_relaxing": "BN, BN at 3.2 Å", "on_the_relaxed_bare_face": "each element's outermost atom lies at a depth of 0.0 Å for B and 0.0 Å for N", "hse06_gap_eV": 5.52, "r2scan_rvv10_gap_without_spin_orbit_coupling_eV": 4.72, "spin_orbit_coupling_included": false, "bare_ionisation_energy_eV": 6.58, "bare_electron_affinity_eV": 1.07}, "film": {"formula": "RuB2", "space_group": "Pmmn", "lattice_lengths_A": [2.861, 4.645, 4.038], "face": "(100)", "cells_in_the_ending": 1, "outer_planes_before_relaxing": "RuB₂, RuB₂ at 1.4 Å, RuB₂ at 2.9 Å", "on_the_relaxed_bare_face": "each element's outermost atom lies at a depth of 0.0 Å for B and 0.2 Å for Ru", "note": "The lattice lengths are the unstrained crystal's, and the bare levels the strained film's.", "bare_work_function_eV": 5.2}, "fit": "4 cells of RuB₂(100) on 13 of BN(0001), with [012] along [7-5-20], in 70.5 Å² and 252 atoms; the film is strained by −2.9% and −3.2% in the plane and +2.7% along its normal", "values": {"electron_barrier_eV": 3.26, "hole_barrier_eV": 2.25, "work_of_separation_J_per_m2": 0.46, "shortest_distance_across_A": 3.2, "interface_dipole_eV": 0.87}, "standard_errors": {}, "definitions": {"electron_barrier_eV": "The substrate's conduction edge less the Fermi level.", "hole_barrier_eV": "The Fermi level less the substrate's valence edge.", "work_of_separation_J_per_m2": "The energy to part the interface into two relaxed slabs, with the film still strained.", "shortest_distance_across_A": "The shortest distance between an atom of the substrate and one of the film.", "interface_dipole_eV": "How far joining raises the film's levels against the substrate's, from where a common vacuum level puts them."}, "search": ["the learned potential PET-MAD, with D3's dispersion, relaxed 32 placings, and has a work of separation of 0.49 J/m² for this one", "BN ends, before relaxing and in one cell of its face, in BN, BN at 3.2 Å", "RuB₂ ends, before relaxing and in one cell of its face, in RuB₂, RuB₂ at 1.4 Å, RuB₂ at 2.9 Å"], "other_endings": [], "bonding": "shortest distance across 3.20 Å (Ru–N, the film's atom first); contacts within 1.17 times their covalent radii and 0.7 Å of both atoms' shortest: none", "structure": {"cell_A": [[-2.502, 8.668, 0.0], [-6.256, -6.501, 0.0], [0.0, 0.0, 43.2]], "symbols": "B N B N B N B N B N B N B N B N B N B N B N B N B N B N B N B N B N B N B N B N B N B N B N B N B N B N B N B N B N B N B N B N B N B N B N B N B N B N B N B N B N B N B N B N B N B N B N B N B N B N B N B N B N B N B N B N B N B N B N B N B N B N B N B N B N B N B N B N B N B N B N B N B N B N B N B N B N B N Ru B B Ru B B Ru B B Ru B B Ru B B Ru B B Ru B B Ru B B Ru B B Ru B B Ru B B Ru B B Ru B B Ru B B Ru B B Ru B B Ru B B Ru B B Ru B B Ru B B Ru B B Ru B B Ru B B Ru B B Ru B B Ru B B Ru B B Ru B B Ru B B Ru B B Ru B B Ru B B", "substrate_atoms": 156, "positions_from_the_learned_potential_A": [[-4.99, -2.89, 6.77], [-3.74, -3.61, 6.77], [-3.76, -3.62, 10.09], [-5.01, -2.9, 10.09], [-5.0, -2.89, 13.46], [-3.75, -3.61, 13.46], [-3.75, -3.61, 16.7], [-5.0, -2.89, 16.7], [-5.01, -2.9, 20.05], [-3.76, -3.62, 20.05], [-3.78, -3.63, 23.35], [-5.03, -2.91, 23.39], [-6.24, -0.72, 6.77], [-4.99, -1.44, 6.77], [-5.01, -1.45, 10.09], [-6.27, -0.73, 10.09], [-6.26, -0.72, 13.46], [-5.0, -1.44, 13.46], [-5.0, -1.44, 16.7], [-6.26, -0.72, 16.7], [-6.26, -0.73, 20.05], [-5.01, -1.45, 20.06], [-5.04, -1.48, 23.51], [-6.28, -0.75, 23.39], [-7.49, 1.44, 6.77], [-6.24, 0.72, 6.77], [-6.27, 0.71, 10.09], [-7.52, 1.44, 10.09], [-7.51, 1.44, 13.46], [-6.26, 0.72, 13.46], [-6.26, 0.72, 16.7], [-7.51, 1.44, 16.7], [-7.51, 1.44, 20.04], [-6.26, 0.72, 20.05], [-6.28, 0.7, 23.36], [-7.53, 1.42, 23.31], [-3.74, -0.72, 6.77], [-2.49, -1.44, 6.77], [-2.51, -1.45, 10.09], [-3.76, -0.73, 10.09], [-3.75, -0.72, 13.46], [-2.5, -1.44, 13.46], [-2.5, -1.44, 16.7], [-3.75, -0.72, 16.7], [-3.76, -0.73, 20.06], [-2.51, -1.45, 20.05], [-2.52, -1.47, 23.48], [-3.78, -0.74, 23.68], [-4.99, 1.44, 6.77], [-3.74, 0.72, 6.77], [-3.76, 0.71, 10.09], [-5.01, 1.44, 10.09], [-5.0, 1.44, 13.46], [-3.75, 0.72, 13.46], [-3.75, 0.72, 16.7], [-5.0, 1.44, 16.7], [-5.01, 1.44, 20.05], [-3.76, 0.72, 20.05], [-3.78, 0.71, 23.47], [-5.03, 1.42, 23.33], [-6.24, 3.61, 6.77], [-4.99, 2.89, 6.77], [-5.01, 2.88, 10.09], [-6.27, 3.6, 10.09], [-6.26, 3.61, 13.46], [-5.0, 2.89, 13.46], [-5.0, 2.89, 16.7], [-6.26, 3.61, 16.7], [-6.26, 3.6, 20.04], [-5.01, 2.88, 20.04], [-5.03, 2.87, 23.3], [-6.28, 3.59, 23.29], [-2.49, 1.44, 6.77], [-1.23, 0.72, 6.77], [-1.26, 0.71, 10.09], [-2.51, 1.44, 10.09], [-2.5, 1.44, 13.46], [-1.25, 0.72, 13.46], [-1.25, 0.72, 16.7], [-2.5, 1.44, 16.7], [-2.51, 1.44, 20.04], [-1.26, 0.71, 20.04], [-1.28, 0.7, 23.34], [-2.53, 1.42, 23.37], [-3.74, 3.61, 6.77], [-2.49, 2.89, 6.77], [-2.51, 2.88, 10.09], [-3.76, 3.6, 10.09], [-3.75, 3.61, 13.46], [-2.5, 2.89, 13.46], [-2.5, 2.89, 16.7], [-3.75, 3.61, 16.7], [-3.76, 3.61, 20.04], [-2.51, 2.88, 20.04], [-2.53, 2.87, 23.3], [-3.78, 3.59, 23.29], [-4.99, 5.78, 6.77], [-3.74, 5.06, 6.77], [-3.76, 5.05, 10.09], [-5.01, 5.77, 10.09], [-5.0, 5.78, 13.46], [-3.75, 5.06, 13.46], [-3.75, 5.06, 16.7], [-5.0, 5.78, 16.7], [-5.01, 5.77, 20.05], [-3.76, 5.05, 20.04], [-3.78, 5.03, 23.34], [-5.04, 5.76, 23.34], [-6.24, -5.06, 6.77], [-7.49, 2.89, 6.77], [-7.52, 2.88, 10.09], [-6.27, -5.07, 10.09], [-6.26, -5.06, 13.46], [-7.51, 2.89, 13.46], [-7.51, 2.89, 16.7], [-6.26, -5.06, 16.7], [-6.26, -5.06, 20.04], [-7.51, 2.88, 20.04], [-7.54, 2.87, 23.28], [-6.28, -5.08, 23.25], [-1.23, 3.61, 6.77], [-6.24, -3.61, 6.77], [-6.27, -3.62, 10.09], [-1.26, 3.6, 10.09], [-1.25, 3.61, 13.46], [-6.26, -3.61, 13.46], [-6.26, -3.61, 16.7], [-1.25, 3.61, 16.7], [-1.26, 3.6, 20.04], [-6.26, -3.62, 20.04], [-6.29, -3.64, 23.32], [-1.28, 3.59, 23.27], [-2.49, 5.78, 6.77], [-7.49, -1.44, 6.77], [-7.52, -1.45, 10.09], [-2.51, 5.77, 10.09], [-2.5, 5.78, 13.46], [-7.51, -1.44, 13.46], [-7.51, -1.44, 16.7], [-2.5, 5.78, 16.7], [-2.51, 5.77, 20.04], [-7.51, -1.45, 20.04], [-7.53, -1.47, 23.33], [-2.53, 5.76, 23.32], [-1.23, -0.72, 6.77], [-2.49, 7.22, 6.77], [-2.51, 7.21, 10.09], [-1.26, -0.73, 10.09], [-1.25, -0.72, 13.46], [-2.5, 7.22, 13.46], [-2.5, 7.22, 16.7], [-1.25, -0.72, 16.7], [-1.26, -0.73, 20.05], [-2.51, 7.22, 20.05], [-2.53, 7.2, 23.34], [-1.28, -0.75, 23.37], [-3.01, 1.58, 36.33], [-1.85, 5.53, 36.43], [-3.79, 3.51, 36.43], [-3.42, 5.1, 35.09], [-1.43, 4.42, 35.06], [-2.67, 3.14, 35.06], [-3.0, 1.56, 33.53], [-1.87, 5.48, 33.57], [-3.74, 3.54, 33.57], [-3.43, 5.11, 32.09], [-1.42, 4.45, 32.1], [-2.68, 3.13, 32.1], [-3.01, 1.58, 30.65], [-1.88, 5.49, 30.64], [-3.75, 3.55, 30.64], [-3.44, 5.12, 29.22], [-1.43, 4.45, 29.17], [-2.69, 3.14, 29.17], [-3.03, 1.58, 27.64], [-1.88, 5.52, 27.7], [-3.77, 3.56, 27.7], [-3.43, 5.12, 26.4], [-1.47, 4.4, 26.35], [-2.64, 3.19, 26.35], [-2.7, 7.54, 36.33], [-5.29, -3.68, 36.43], [-0.98, 0.8, 36.43], [-6.86, -4.11, 35.09], [-4.87, -4.78, 35.06], [-6.11, -6.07, 35.06], [-2.68, 7.52, 33.53], [-5.31, -3.73, 33.57], [-0.92, 0.84, 33.57], [-6.87, -4.1, 32.09], [-4.87, -4.76, 32.1], [-6.13, -6.08, 32.1], [-2.7, 7.54, 30.64], [-5.32, -3.72, 30.64], [-0.94, 0.84, 30.64], [-6.88, -4.09, 29.23], [-4.87, -4.75, 29.17], [-6.14, -6.07, 29.17], [-2.72, 7.55, 27.63], [-5.32, -3.68, 27.7], [-0.97, 0.84, 27.7], [-6.88, -4.09, 26.43], [-4.92, -4.79, 26.34], [-6.09, -6.01, 26.35], [-5.83, 4.29, 36.33], [-2.16, -0.43, 36.43], [-4.1, -2.45, 36.43], [-3.73, -0.86, 35.09], [-1.74, -1.53, 35.06], [-2.98, -2.82, 35.06], [-5.81, 4.27, 33.53], [-2.19, -0.48, 33.57], [-4.05, -2.42, 33.57], [-3.74, -0.85, 32.09], [-1.74, -1.51, 32.1], [-3.0, -2.83, 32.1], [-5.82, 4.29, 30.64], [-2.2, -0.47, 30.63], [-4.06, -2.4, 30.63], [-3.75, -0.83, 29.17], [-1.75, -1.5, 29.16], [-3.01, -2.81, 29.16], [-5.83, 4.31, 27.63], [-2.22, -0.45, 27.66], [-4.08, -2.38, 27.65], [-3.75, -0.83, 26.27], [-1.77, -1.56, 26.32], [-2.95, -2.78, 26.32], [-6.14, -1.67, 36.33], [-4.98, 2.28, 36.43], [-6.92, 0.26, 36.43], [-6.54, 1.85, 35.09], [-4.56, 1.17, 35.06], [-5.79, -0.11, 35.06], [-6.12, -1.69, 33.53], [-5.0, 2.23, 33.57], [-6.87, 0.29, 33.57], [-6.55, 1.86, 32.09], [-4.55, 1.2, 32.1], [-5.81, -0.12, 32.1], [-6.13, -1.67, 30.65], [-5.01, 2.24, 30.65], [-6.88, 0.3, 30.64], [-6.57, 1.87, 29.23], [-4.56, 1.21, 29.17], [-5.83, -0.1, 29.17], [-6.13, -1.64, 27.64], [-5.02, 2.27, 27.71], [-6.91, 0.31, 27.71], [-6.57, 1.87, 26.42], [-4.62, 1.17, 26.34], [-5.79, -0.05, 26.34]], "relaxed_positions_A": [[-4.99, -2.89, 6.77], [-3.74, -3.61, 6.77], [-3.76, -3.62, 10.09], [-5.01, -2.9, 10.09], [-5.0, -2.89, 13.46], [-3.75, -3.61, 13.46], [-3.75, -3.61, 16.7], [-5.0, -2.89, 16.7], [-5.01, -2.9, 19.96], [-3.76, -3.62, 19.96], [-3.78, -3.63, 23.21], [-5.03, -2.91, 23.23], [-6.24, -0.72, 6.77], [-4.99, -1.44, 6.77], [-5.01, -1.45, 10.09], [-6.27, -0.73, 10.09], [-6.26, -0.72, 13.46], [-5.0, -1.44, 13.46], [-5.0, -1.44, 16.7], [-6.26, -0.72, 16.7], [-6.26, -0.73, 19.97], [-5.01, -1.45, 19.97], [-5.03, -1.47, 23.27], [-6.28, -0.74, 23.25], [-7.49, 1.44, 6.77], [-6.24, 0.72, 6.77], [-6.27, 0.71, 10.09], [-7.52, 1.44, 10.09], [-7.51, 1.44, 13.46], [-6.26, 0.72, 13.46], [-6.26, 0.72, 16.7], [-7.51, 1.44, 16.7], [-7.52, 1.44, 19.96], [-6.26, 0.71, 19.96], [-6.28, 0.7, 23.24], [-7.53, 1.43, 23.23], [-3.74, -0.72, 6.77], [-2.49, -1.44, 6.77], [-2.51, -1.45, 10.09], [-3.76, -0.73, 10.09], [-3.75, -0.72, 13.46], [-2.5, -1.44, 13.46], [-2.5, -1.44, 16.7], [-3.75, -0.72, 16.7], [-3.76, -0.73, 19.97], [-2.51, -1.45, 19.97], [-2.53, -1.47, 23.26], [-3.78, -0.74, 23.31], [-4.99, 1.44, 6.77], [-3.74, 0.72, 6.77], [-3.76, 0.71, 10.09], [-5.01, 1.44, 10.09], [-5.0, 1.44, 13.46], [-3.75, 0.72, 13.46], [-3.75, 0.72, 16.7], [-5.0, 1.44, 16.7], [-5.01, 1.44, 19.96], [-3.76, 0.71, 19.96], [-3.78, 0.71, 23.25], [-5.03, 1.42, 23.2], [-6.24, 3.61, 6.77], [-4.99, 2.89, 6.77], [-5.01, 2.88, 10.09], [-6.27, 3.6, 10.09], [-6.26, 3.61, 13.46], [-5.0, 2.89, 13.46], [-5.0, 2.89, 16.7], [-6.26, 3.61, 16.7], [-6.26, 3.6, 19.96], [-5.01, 2.88, 19.96], [-5.03, 2.87, 23.19], [-6.28, 3.59, 23.19], [-2.49, 1.44, 6.77], [-1.23, 0.72, 6.77], [-1.26, 0.71, 10.09], [-2.51, 1.44, 10.09], [-2.5, 1.44, 13.46], [-1.25, 0.72, 13.46], [-1.25, 0.72, 16.7], [-2.5, 1.44, 16.7], [-2.51, 1.44, 19.96], [-1.26, 0.71, 19.96], [-1.28, 0.7, 23.22], [-2.53, 1.42, 23.21], [-3.74, 3.61, 6.77], [-2.49, 2.89, 6.77], [-2.51, 2.88, 10.09], [-3.76, 3.6, 10.09], [-3.75, 3.61, 13.46], [-2.5, 2.89, 13.46], [-2.5, 2.89, 16.7], [-3.75, 3.61, 16.7], [-3.76, 3.6, 19.96], [-2.51, 2.88, 19.96], [-2.53, 2.87, 23.19], [-3.78, 3.59, 23.19], [-4.99, 5.78, 6.77], [-3.74, 5.06, 6.77], [-3.76, 5.05, 10.09], [-5.01, 5.77, 10.09], [-5.0, 5.78, 13.46], [-3.75, 5.06, 13.46], [-3.75, 5.06, 16.7], [-5.0, 5.78, 16.7], [-5.01, 5.77, 19.96], [-3.76, 5.05, 19.96], [-3.78, 5.04, 23.21], [-5.03, 5.76, 23.21], [-6.24, -5.06, 6.77], [-7.49, 2.89, 6.77], [-7.52, 2.88, 10.09], [-6.27, -5.07, 10.09], [-6.26, -5.06, 13.46], [-7.51, 2.89, 13.46], [-7.51, 2.89, 16.7], [-6.26, -5.06, 16.7], [-6.26, -5.06, 19.96], [-7.52, 2.88, 19.96], [-7.53, 2.87, 23.2], [-6.28, -5.08, 23.18], [-1.23, 3.61, 6.77], [-6.24, -3.61, 6.77], [-6.27, -3.62, 10.09], [-1.26, 3.6, 10.09], [-1.25, 3.61, 13.46], [-6.26, -3.61, 13.46], [-6.26, -3.61, 16.7], [-1.25, 3.61, 16.7], [-1.26, 3.6, 19.96], [-6.26, -3.62, 19.96], [-6.28, -3.63, 23.2], [-1.28, 3.59, 23.19], [-2.49, 5.78, 6.77], [-7.49, -1.44, 6.77], [-7.52, -1.45, 10.09], [-2.51, 5.77, 10.09], [-2.5, 5.78, 13.46], [-7.51, -1.44, 13.46], [-7.51, -1.44, 16.7], [-2.5, 5.78, 16.7], [-2.51, 5.77, 19.96], [-7.52, -1.45, 19.96], [-7.53, -1.47, 23.23], [-2.53, 5.76, 23.23], [-1.23, -0.72, 6.77], [-2.49, 7.22, 6.77], [-2.51, 7.21, 10.09], [-1.26, -0.73, 10.09], [-1.25, -0.72, 13.46], [-2.5, 7.22, 13.46], [-2.5, 7.22, 16.7], [-1.25, -0.72, 16.7], [-1.26, -0.73, 19.96], [-2.51, 7.22, 19.96], [-2.53, 7.2, 23.24], [-1.28, -0.74, 23.25], [-3.01, 1.59, 36.42], [-1.85, 5.54, 36.52], [-3.79, 3.52, 36.52], [-3.42, 5.11, 35.18], [-1.43, 4.44, 35.15], [-2.67, 3.15, 35.15], [-3.0, 1.57, 33.62], [-1.87, 5.49, 33.67], [-3.74, 3.55, 33.67], [-3.43, 5.12, 32.18], [-1.42, 4.46, 32.2], [-2.68, 3.14, 32.2], [-3.0, 1.57, 30.72], [-1.88, 5.49, 30.72], [-3.74, 3.56, 30.73], [-3.44, 5.13, 29.31], [-1.43, 4.46, 29.25], [-2.7, 3.14, 29.24], [-3.01, 1.58, 27.7], [-1.88, 5.51, 27.79], [-3.77, 3.56, 27.78], [-3.44, 5.13, 26.53], [-1.47, 4.43, 26.4], [-2.67, 3.18, 26.39], [-2.7, 7.55, 36.42], [-5.29, -3.67, 36.52], [-0.98, 0.81, 36.52], [-6.86, -4.1, 35.18], [-4.87, -4.77, 35.15], [-6.11, -6.06, 35.15], [-2.68, 7.53, 33.62], [-5.31, -3.72, 33.67], [-0.92, 0.85, 33.67], [-6.87, -4.09, 32.18], [-4.86, -4.75, 32.2], [-6.13, -6.07, 32.2], [-2.68, 7.53, 30.72], [-5.32, -3.72, 30.72], [-0.92, 0.85, 30.73], [-6.88, -4.08, 29.31], [-4.87, -4.75, 29.25], [-6.14, -6.07, 29.25], [-2.69, 7.54, 27.71], [-5.33, -3.69, 27.78], [-0.96, 0.85, 27.79], [-6.89, -4.08, 26.53], [-4.92, -4.78, 26.39], [-6.11, -6.03, 26.4], [-5.83, 4.3, 36.42], [-2.16, -0.42, 36.52], [-4.1, -2.44, 36.52], [-3.73, -0.85, 35.18], [-1.74, -1.52, 35.15], [-2.98, -2.81, 35.15], [-5.81, 4.28, 33.62], [-2.19, -0.47, 33.67], [-4.05, -2.4, 33.67], [-3.74, -0.84, 32.18], [-1.74, -1.5, 32.2], [-3.0, -2.82, 32.2], [-5.81, 4.28, 30.72], [-2.19, -0.47, 30.72], [-4.05, -2.4, 30.72], [-3.75, -0.83, 29.3], [-1.74, -1.5, 29.24], [-3.01, -2.82, 29.24], [-5.82, 4.29, 27.69], [-2.2, -0.45, 27.78], [-4.08, -2.4, 27.77], [-3.75, -0.83, 26.5], [-1.77, -1.53, 26.38], [-2.97, -2.78, 26.38], [-6.14, -1.66, 36.42], [-4.98, 2.29, 36.52], [-6.92, 0.27, 36.52], [-6.54, 1.86, 35.18], [-4.56, 1.18, 35.15], [-5.79, -0.1, 35.15], [-6.12, -1.68, 33.62], [-5.0, 2.24, 33.67], [-6.87, 0.3, 33.67], [-6.55, 1.87, 32.18], [-4.55, 1.21, 32.2], [-5.81, -0.11, 32.2], [-6.12, -1.68, 30.72], [-5.01, 2.24, 30.72], [-6.87, 0.31, 30.73], [-6.57, 1.88, 29.31], [-4.55, 1.21, 29.24], [-5.82, -0.11, 29.25], [-6.13, -1.67, 27.7], [-5.02, 2.26, 27.78], [-6.9, 0.31, 27.79], [-6.58, 1.87, 26.52], [-4.6, 1.18, 26.38], [-5.8, -0.07, 26.39]], "largest_force_eV_per_A": 0.065}, "run_times": ["structure search with the learned potential PET-MAD and D3 (252 atoms): 693 s on 16 vCPUs (Intel Xeon).", "r²SCAN+rVV10 potentials and edges of a bulk crystal in our DFT code (4 atoms): 3 s on 16 vCPUs (AMD EPYC).", "HSE06 band edges of a bulk crystal in our DFT code (4 atoms): 4 s on 16 vCPUs (AMD EPYC).", "r²SCAN+rVV10 relaxation of a slab in our DFT code, 3 runs (96 to 252 atoms): 33 to 296 s each on 16 vCPUs (AMD EPYC).", "r²SCAN+rVV10 single point of a slab in our DFT code, 3 runs (96 to 252 atoms): 39 to 285 s each on 16 vCPUs (AMD EPYC)."]}